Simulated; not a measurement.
{"material": "R3m GeTe(11-20) on P-3m1 GeSb₄Te₇(0001)", "family": "junctions of semiconductors and insulators", "design": {"substrate": "GeSb4Te7", "film": "GeTe", "fit": 1}, "method": "Our DFT code. r²SCAN+rVV10 with PAW at 480 eV and a dipole correction, on two stoichiometric slabs that meet at one interface, in vacuum. A metal's slab is about 12 Å thick, and another's about 18 to 22 Å, or less in the densest crystals. The learned potential PET-MAD, with D3, thins the strained film, relaxes each slab's far face, and searches the placings of a few stored endings. It moves a magnetic metal, and some other magnets, only as a whole, and those thin as a usual metal does. For up to three pairs of endings, DFT then relaxes up to 6 Å on each side of the interface, with the rest of the film rigid, and the same atoms of each slab alone. The values are those of the pair with the highest work of separation less the cost of its two cuts, which is the potential's less what the bare slabs gain in DFT. Band edges are the unstrained bulk crystals' in HSE06, plus spin–orbit shifts from r²SCAN in VASP where an element is as heavy as Cu (in a magnet, only with Se, Br, Te or I). They are lined up by the atoms' potentials in each slab's middle, and followed to the interface along any field there. Where a metal's carriers enter r²SCAN's own bands, they are read just behind the relaxed atoms. The crystals were relaxed once beforehand in VASP's r²SCAN+rVV10, and PET-MAD ranked their faces.", "check_against_measurements": {"summary": "The valence offsets were compared with published measurements on 103 pairs, whatever face was measured, and the conduction offsets on 40, many of them derived from measured gaps. They were 0.91 and 0.93 eV off (root mean square). Half of the valence offsets were within 0.38 eV, but 19 missed by over 1 eV, and the worst by 3.9 eV. Sorted afterwards, those with a face that is said to be made neutral by a partly filled plane, or with a warning of a field, did no better than predicting no change, and those with a gap of over 6 eV were about 1.2 eV off. The work and the dipole are unchecked. About a fifth of the library was added after this comparison: most of its magnets, ordered alloys and semimetals, every crystal of over 24 atoms, and those with Pr, Nd or a noble gas.", "properties": {"valence offset": {"bar": "missed, with a mean error in a change of 0.92 eV, against a bar of 0.35 and 1.76 for predicting no change", "least_change_taken_as_resolved": "0.95 eV"}, "conduction offset": {"bar": "missed, with a mean error in a change of 0.70 eV, against a bar of 0.35 and 1.42 for predicting no change", "least_change_taken_as_resolved": "0.95 eV"}}}, "known_limit": "Our DFT code often warns that a k-mesh, which is shifted off Γ, lacks the crystal's symmetry. For 107 bulk crystals with that warning, the HSE06 gaps were within 0.1 eV of VASP's. Its effect on the slabs is untested.", "no_result": "The band edges of bulk GeSb₄Te₇ couldn't be calculated, so no DFT was run on the interface. The electrons did not reach self-consistency.", "run_times": ["structure search with the learned potential PET-MAD and D3 (126 atoms): 141 s on 16 vCPUs (AMD EPYC).", "r²SCAN+rVV10 potentials and edges of a bulk crystal in our DFT code, 2 runs (2 to 12 atoms): 11 to 17 s each on 16 vCPUs (AMD EPYC).", "HSE06 band edges of a bulk crystal in our DFT code, 2 runs (2 to 12 atoms): 11 to 36 s each on 16 vCPUs (AMD EPYC)."]}